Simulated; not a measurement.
{"series": "On the (111) face of a fluorite difluoride, a metal atom takes 1 CO", "what_changes": "the compound", "about": "These values are gathered from the members' own records, and the series may have further members that aren't given here. A pair of members is compared in the methods that have both. The methods disagree on it if two put it in opposite orders, each by more than any stated margin, and it's otherwise too close to tell if one is within that margin. Signs are counted likewise. A percentage is null where the mean size is within the margin. Agreement between methods doesn't show that they're right.", "quantities": [{"quantity": "the energy to take up the last ligand, in eV", "methods_and_checks": ["A model of a step in thermal atomic layer etching. Materials and reagents are varied systematically, so this pair needn't be a known or workable etch. Each value is the energy of its equation's right side less the left, so a large positive one is a very unfavourable step. What isn't in square brackets is a gas. Each gas is the one written molecule, though some would condense or form dimers, as those of Al and Ga do strongly. Plane-wave PAW DFT, with no zero-point terms. Learned potentials proposed the structures, r²SCAN+rVV10 converged them, and any other method is a single point on those. RPBE has no dispersion term, so can put a state that dispersion binds, as it does a large adsorbed molecule, far too high. This sort of step hasn't been checked against measurements on surfaces. With two or more ligands on the atom, one search alone can miss a far lower form. "], "members": [{"member": "BaF₂", "note": "[surface] + CO → [Ba with 1 CO].", "r²SCAN+rVV10": -0.19, "HSE06-D3(BJ)": -0.21, "rev-vdW-DF2": -0.16, "RPBE": -0.01, "ωB97M-V": -0.17}, {"member": "CaF₂", "note": "[surface] + CO → [Ca with 1 CO].", "r²SCAN+rVV10": -0.25, "HSE06-D3(BJ)": -0.25, "rev-vdW-DF2": -0.21, "RPBE": 0.0, "ωB97M-V": -0.22}, {"member": "CdF₂", "note": "[surface] + CO → [Cd with 1 CO].", "r²SCAN+rVV10": -0.4, "HSE06-D3(BJ)": -0.36, "rev-vdW-DF2": -0.32, "RPBE": 0.0, "ωB97M-V": -0.32}, {"member": "PbF₂", "note": "[surface] + CO → [Pb with 1 CO]. With 1 CO, 1 of the surface's own F has gone to a new site, and that state's energy includes this, on which the methods can differ much. In r²SCAN+rVV10 the last CO's uptake costs energy. Only forms that hold it on this Pb atom were counted, so that state may be a forced one, whose energy includes the cost of opening the site, or a lower form was missed. The bonds that tie the atom to the surface fall from 7 to 3. By a learned potential, the surface with 1 CO on its Pb atom is metastable by about 1.4 eV. The whole face can rebuild to a lower form. Its own record lists a doubt.", "r²SCAN+rVV10": 1.07, "HSE06-D3(BJ)": 1.5, "rev-vdW-DF2": 1.6, "RPBE": 2.61, "ωB97M-V": 1.23}, {"member": "SrF₂", "note": "[surface] + CO → [Sr with 1 CO].", "r²SCAN+rVV10": -0.22, "HSE06-D3(BJ)": -0.24, "rev-vdW-DF2": -0.2, "RPBE": -0.03, "ωB97M-V": -0.21}], "agreement": {"margin": 0.03, "all methods but RPBE": {"on_each_member's_sign": {"agree": 5, "disagree": 0}, "on_each_pair's_order": {"agree": 8, "disagree": 0, "too_close_to_tell": 2}}, "all methods": {"on_each_member's_sign": {"agree": 1, "disagree": 0, "too_close_to_tell": 4}, "on_each_pair's_order": {"agree": 4, "disagree": 0, "too_close_to_tell": 6}}, "HSE06-D3(BJ) against r²SCAN+rVV10": {"on_each_member's_sign": {"agree": 5, "disagree": 0}, "on_each_pair's_order": {"agree": 8, "disagree": 0, "too_close_to_tell": 2}, "mean_difference": 0.086, "mean_absolute_difference_as_percent_of_the_mean_size": 23.9, "mean_absolute_difference_in_changes_between_members_as_percent_of_their_mean_size": 32.0}, "rev-vdW-DF2 against r²SCAN+rVV10": {"on_each_member's_sign": {"agree": 5, "disagree": 0}, "on_each_pair's_order": {"agree": 8, "disagree": 0, "too_close_to_tell": 2}, "mean_difference": 0.14, "mean_absolute_difference_as_percent_of_the_mean_size": 32.9, "mean_absolute_difference_in_changes_between_members_as_percent_of_their_mean_size": 35.7}, "ωB97M-V against r²SCAN+rVV10": {"on_each_member's_sign": {"agree": 5, "disagree": 0}, "on_each_pair's_order": {"agree": 8, "disagree": 0, "too_close_to_tell": 2}, "mean_difference": 0.06, "mean_absolute_difference_as_percent_of_the_mean_size": 14.1, "mean_absolute_difference_in_changes_between_members_as_percent_of_their_mean_size": 12.0}, "RPBE against r²SCAN+rVV10": {"on_each_member's_sign": {"agree": 1, "disagree": 0, "too_close_to_tell": 4}, "on_each_pair's_order": {"agree": 4, "disagree": 0, "too_close_to_tell": 6}, "mean_difference": 0.512, "mean_absolute_difference_as_percent_of_the_mean_size": 120.2, "mean_absolute_difference_in_changes_between_members_as_percent_of_their_mean_size": 97.7}}}, {"quantity": "the energy for the atom to leave with its ligands, in eV", "methods_and_checks": ["A model of a step in thermal atomic layer etching. Materials and reagents are varied systematically, so this pair needn't be a known or workable etch. Each value is the energy of its equation's right side less the left, so a large positive one is a very unfavourable step. What isn't in square brackets is a gas. Each gas is the one written molecule, though some would condense or form dimers, as those of Al and Ga do strongly. Plane-wave PAW DFT, with no zero-point terms. Learned potentials proposed the structures, r²SCAN+rVV10 converged them, and any other method is a single point on those. RPBE has no dispersion term, so can put a state that dispersion binds, as it does a large adsorbed molecule, far too high. This sort of step hasn't been checked against measurements on surfaces. With two or more ligands on the atom, one search alone can miss a far lower form. "], "members": [{"member": "BaF₂", "note": "[Ba with 1 CO] → [vacancy] + BaF₂(CO).", "r²SCAN+rVV10": 5.91, "HSE06-D3(BJ)": 5.86, "rev-vdW-DF2": 5.43, "RPBE": 4.17, "ωB97M-V": 6.14}, {"member": "CaF₂", "note": "[Ca with 1 CO] → [vacancy] + CaF₂(CO).", "r²SCAN+rVV10": 6.41, "HSE06-D3(BJ)": 6.36, "rev-vdW-DF2": 5.78, "RPBE": 4.5, "ωB97M-V": 6.56}, {"member": "CdF₂", "note": "[Cd with 1 CO] → [vacancy] + CdF₂(CO).", "r²SCAN+rVV10": 4.94, "HSE06-D3(BJ)": 4.37, "rev-vdW-DF2": 3.94, "RPBE": 2.34, "ωB97M-V": 4.84}, {"member": "PbF₂", "note": "[Pb with 1 CO] → [vacancy] + PbF₂(CO). With 1 CO, 1 of the surface's own F has gone to a new site, and that state's energy includes this, on which the methods can differ much. In r²SCAN+rVV10 the last CO's uptake costs energy. Only forms that hold it on this Pb atom were counted, so that state may be a forced one, whose energy includes the cost of opening the site, or a lower form was missed. The bonds that tie the atom to the surface fall from 7 to 3. By a learned potential, the surface with 1 CO on its Pb atom is metastable by about 1.4 eV. The whole face can rebuild to a lower form. Its own record lists a doubt.", "r²SCAN+rVV10": 1.53, "HSE06-D3(BJ)": 1.51, "rev-vdW-DF2": 1.54, "RPBE": 0.27, "ωB97M-V": 1.48}, {"member": "SrF₂", "note": "[Sr with 1 CO] → [vacancy] + SrF₂(CO).", "r²SCAN+rVV10": 6.67, "HSE06-D3(BJ)": 6.59, "rev-vdW-DF2": 6.1, "RPBE": 4.87, "ωB97M-V": 6.81}], "agreement": {"margin": 0.03, "all methods but RPBE": {"on_each_member's_sign": {"agree": 5, "disagree": 0}, "on_each_pair's_order": {"agree": 10, "disagree": 0}}, "all methods": {"on_each_member's_sign": {"agree": 5, "disagree": 0}, "on_each_pair's_order": {"agree": 10, "disagree": 0}}, "HSE06-D3(BJ) against r²SCAN+rVV10": {"on_each_member's_sign": {"agree": 5, "disagree": 0}, "on_each_pair's_order": {"agree": 10, "disagree": 0}, "mean_difference": -0.154, "mean_absolute_difference_as_percent_of_the_mean_size": 3.0, "mean_absolute_difference_in_changes_between_members_as_percent_of_their_mean_size": 9.6}, "rev-vdW-DF2 against r²SCAN+rVV10": {"on_each_member's_sign": {"agree": 5, "disagree": 0}, "on_each_pair's_order": {"agree": 10, "disagree": 0}, "mean_difference": -0.534, "mean_absolute_difference_as_percent_of_the_mean_size": 10.6, "mean_absolute_difference_in_changes_between_members_as_percent_of_their_mean_size": 18.5}, "ωB97M-V against r²SCAN+rVV10": {"on_each_member's_sign": {"agree": 5, "disagree": 0}, "on_each_pair's_order": {"agree": 10, "disagree": 0}, "mean_difference": 0.074, "mean_absolute_difference_as_percent_of_the_mean_size": 2.6, "mean_absolute_difference_in_changes_between_members_as_percent_of_their_mean_size": 7.3}, "RPBE against r²SCAN+rVV10": {"on_each_member's_sign": {"agree": 5, "disagree": 0}, "on_each_pair's_order": {"agree": 10, "disagree": 0}, "mean_difference": -1.86, "mean_absolute_difference_as_percent_of_the_mean_size": 36.6, "mean_absolute_difference_in_changes_between_members_as_percent_of_their_mean_size": 24.3}}}, {"quantity": "the energy of the whole removal from this site, in eV", "methods_and_checks": ["A model of a step in thermal atomic layer etching. Materials and reagents are varied systematically, so this pair needn't be a known or workable etch. Each value is the energy of its equation's right side less the left, so a large positive one is a very unfavourable step. What isn't in square brackets is a gas. Each gas is the one written molecule, though some would condense or form dimers, as those of Al and Ga do strongly. Plane-wave PAW DFT, with no zero-point terms. Learned potentials proposed the structures, r²SCAN+rVV10 converged them, and any other method is a single point on those. RPBE has no dispersion term, so can put a state that dispersion binds, as it does a large adsorbed molecule, far too high. This sort of step hasn't been checked against measurements on surfaces. With two or more ligands on the atom, one search alone can miss a far lower form. "], "members": [{"member": "BaF₂", "note": "[surface] + CO → [vacancy] + BaF₂(CO).", "r²SCAN+rVV10": 5.73, "HSE06-D3(BJ)": 5.65, "rev-vdW-DF2": 5.26, "RPBE": 4.17, "ωB97M-V": 5.97}, {"member": "CaF₂", "note": "[surface] + CO → [vacancy] + CaF₂(CO).", "r²SCAN+rVV10": 6.16, "HSE06-D3(BJ)": 6.11, "rev-vdW-DF2": 5.57, "RPBE": 4.5, "ωB97M-V": 6.34}, {"member": "CdF₂", "note": "[surface] + CO → [vacancy] + CdF₂(CO).", "r²SCAN+rVV10": 4.54, "HSE06-D3(BJ)": 4.01, "rev-vdW-DF2": 3.61, "RPBE": 2.34, "ωB97M-V": 4.52}, {"member": "PbF₂", "note": "[surface] + CO → [vacancy] + PbF₂(CO). The whole face can rebuild to a lower form. Its own record lists a doubt.", "r²SCAN+rVV10": 2.6, "HSE06-D3(BJ)": 3.01, "rev-vdW-DF2": 3.13, "RPBE": 2.88, "ωB97M-V": 2.71}, {"member": "SrF₂", "note": "[surface] + CO → [vacancy] + SrF₂(CO).", "r²SCAN+rVV10": 6.44, "HSE06-D3(BJ)": 6.36, "rev-vdW-DF2": 5.91, "RPBE": 4.85, "ωB97M-V": 6.6}], "agreement": {"margin": 0.03, "all methods but RPBE": {"on_each_member's_sign": {"agree": 5, "disagree": 0}, "on_each_pair's_order": {"agree": 10, "disagree": 0}}, "all methods": {"on_each_member's_sign": {"agree": 5, "disagree": 0}, "on_each_pair's_order": {"agree": 9, "disagree": 1}}, "HSE06-D3(BJ) against r²SCAN+rVV10": {"on_each_member's_sign": {"agree": 5, "disagree": 0}, "on_each_pair's_order": {"agree": 10, "disagree": 0}, "mean_difference": -0.066, "mean_absolute_difference_as_percent_of_the_mean_size": 4.5, "mean_absolute_difference_in_changes_between_members_as_percent_of_their_mean_size": 20.5}, "rev-vdW-DF2 against r²SCAN+rVV10": {"on_each_member's_sign": {"agree": 5, "disagree": 0}, "on_each_pair's_order": {"agree": 10, "disagree": 0}, "mean_difference": -0.398, "mean_absolute_difference_as_percent_of_the_mean_size": 12.0, "mean_absolute_difference_in_changes_between_members_as_percent_of_their_mean_size": 32.7}, "ωB97M-V against r²SCAN+rVV10": {"on_each_member's_sign": {"agree": 5, "disagree": 0}, "on_each_pair's_order": {"agree": 10, "disagree": 0}, "mean_difference": 0.134, "mean_absolute_difference_as_percent_of_the_mean_size": 2.8, "mean_absolute_difference_in_changes_between_members_as_percent_of_their_mean_size": 6.3}, "RPBE against r²SCAN+rVV10": {"on_each_member's_sign": {"agree": 5, "disagree": 0}, "on_each_pair's_order": {"agree": 9, "disagree": 1}, "mean_difference": -1.35, "mean_absolute_difference_as_percent_of_the_mean_size": 28.6, "mean_absolute_difference_in_changes_between_members_as_percent_of_their_mean_size": 54.4}}}, {"quantity": "the energy of the whole removal from the bulk crystal, in eV", "methods_and_checks": ["A model of a step in thermal atomic layer etching. Materials and reagents are varied systematically, so this pair needn't be a known or workable etch. Each value is the energy of its equation's right side less the left, so a large positive one is a very unfavourable step. What isn't in square brackets is a gas. Each gas is the one written molecule, though some would condense or form dimers, as those of Al and Ga do strongly. Plane-wave PAW DFT, with no zero-point terms. Learned potentials proposed the structures, r²SCAN+rVV10 converged them, and any other method is a single point on those. RPBE has no dispersion term, so can put a state that dispersion binds, as it does a large adsorbed molecule, far too high. This sort of step hasn't been checked against measurements on surfaces. With two or more ligands on the atom, one search alone can miss a far lower form. "], "members": [{"member": "BaF₂", "note": "[Ba's share of the crystal] + CO → BaF₂(CO).", "r²SCAN+rVV10": 3.78, "HSE06-D3(BJ)": 3.8, "rev-vdW-DF2": 3.45, "RPBE": 2.66, "ωB97M-V": 3.93}, {"member": "CaF₂", "note": "[Ca's share of the crystal] + CO → CaF₂(CO).", "r²SCAN+rVV10": 4.23, "HSE06-D3(BJ)": 4.23, "rev-vdW-DF2": 3.77, "RPBE": 2.95, "ωB97M-V": 4.28}, {"member": "CdF₂", "note": "[Cd's share of the crystal] + CO → CdF₂(CO).", "r²SCAN+rVV10": 3.07, "HSE06-D3(BJ)": 2.74, "rev-vdW-DF2": 2.36, "RPBE": 1.43, "ωB97M-V": 3.0}, {"member": "PbF₂", "note": "[Pb's share of the crystal] + CO → PbF₂(CO). Its own record lists a doubt.", "r²SCAN+rVV10": 2.33, "HSE06-D3(BJ)": 2.27, "rev-vdW-DF2": 2.1, "RPBE": 1.35, "ωB97M-V": 2.34}, {"member": "SrF₂", "note": "[Sr's share of the crystal] + CO → SrF₂(CO).", "r²SCAN+rVV10": 4.29, "HSE06-D3(BJ)": 4.29, "rev-vdW-DF2": 3.89, "RPBE": 3.09, "ωB97M-V": 4.36}], "agreement": {"margin": 0.03, "all methods but RPBE": {"on_each_member's_sign": {"agree": 5, "disagree": 0}, "on_each_pair's_order": {"agree": 10, "disagree": 0}}, "all methods": {"on_each_member's_sign": {"agree": 5, "disagree": 0}, "on_each_pair's_order": {"agree": 10, "disagree": 0}}, "HSE06-D3(BJ) against r²SCAN+rVV10": {"on_each_member's_sign": {"agree": 5, "disagree": 0}, "on_each_pair's_order": {"agree": 10, "disagree": 0}, "mean_difference": -0.074, "mean_absolute_difference_as_percent_of_the_mean_size": 2.3, "mean_absolute_difference_in_changes_between_members_as_percent_of_their_mean_size": 15.0}, "rev-vdW-DF2 against r²SCAN+rVV10": {"on_each_member's_sign": {"agree": 5, "disagree": 0}, "on_each_pair's_order": {"agree": 10, "disagree": 0}, "mean_difference": -0.426, "mean_absolute_difference_as_percent_of_the_mean_size": 12.0, "mean_absolute_difference_in_changes_between_members_as_percent_of_their_mean_size": 21.5}, "ωB97M-V against r²SCAN+rVV10": {"on_each_member's_sign": {"agree": 5, "disagree": 0}, "on_each_pair's_order": {"agree": 10, "disagree": 0}, "mean_difference": 0.042, "mean_absolute_difference_as_percent_of_the_mean_size": 2.0, "mean_absolute_difference_in_changes_between_members_as_percent_of_their_mean_size": 9.8}, "RPBE against r²SCAN+rVV10": {"on_each_member's_sign": {"agree": 5, "disagree": 0}, "on_each_pair's_order": {"agree": 10, "disagree": 0}, "mean_difference": -1.24, "mean_absolute_difference_as_percent_of_the_mean_size": 35.1, "mean_absolute_difference_in_changes_between_members_as_percent_of_their_mean_size": 29.1}}}]}